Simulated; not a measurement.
{"formula": "RuV3S6", "space_group": "P6_322", "property": "magnetic ground state among collinear orders", "method": {"name": "r²SCAN", "program": "dft", "known_error": "On metals of V to Ni other than oxides and halides in our tests, it told rightly whether a magnet has a net moment or is an antiferromagnet in 82 of 96, made strong magnets' net moments 14% too large on average, and gave moments to 13 of 22 that have no magnetic order. Its competing phases and elements may have used any of our builds. Put on one zero, their energies agreed within 0.13 meV per atom in nine of ten, but about one magnetic run in fifty ended in another state."}, "notes": ["The moments are spins alone, and a site's is that within a sphere whose radius is about 0.4 of its atom's shortest bond.", "A label such as V1 counts that element's sites, in the structure's order.", "Plain r²SCAN's moments in the antiferromagnetic metals that we tested were about right where the measured ones are large, but 1 to 2 μB too high where those are about 2 μB or less. Plain r²SCAN also gives moments, small or large, to many metals that have no magnetic order.", "Without a U, r²SCAN can turn an insulating sulfide or selenide with moments into a metal, as r²SCAN did GaV₄S₈ in our tests, though most such metals had no gap in HSE06 either."], "caution": "Some of these results are doubtful; see the notes after them.", "structure": {"cell": {"a": 5.585, "c": 11.707}, "sites": [["Ru", "2c", "1/3", "2/3", 0.25], ["V", "2a", 0, 0, 0], ["V", "4f", "1/3", "2/3", 0.5018], ["S", "12i", 0.0028, 0.3355, 0.3757]], "relaxed_in": "r²SCAN", "starting_structure": "a guess, made by putting other elements into a known structure and scaling its cell"}, "values": {"magnetic_order": "antiferromagnetic", "kind_of_order_is_decided_in_this_method": false, "net_moment_μB_per_formula_unit": 0.0, "site_moments_μB": {"Ru": [0.31, -0.31], "V1": [0.96, -0.96], "V2": [0.59, -0.59, 0.44, -0.44]}, "list_of_orders": [{"order": "spins opposed in all of the Ru–V2 pairs at 2.93 Å, all of the V1–V2 pairs at 3.23 Å, all of the Ru–V2 pairs at 4.34 Å, none of the Ru–V1 pairs at 4.35 Å and none of the Ru–Ru pairs at 6.67 Å", "energy_meV_per_magnetic_atom": 0}, {"order": "the ground state's order (spins opposed in half of the Ru–V2 pairs at 2.93 Å, all of the V1–V2 pairs at 3.23 Å, half of the Ru–V2 pairs at 4.34 Å, half of the Ru–V1 pairs at 4.35 Å and all of the Ru–Ru pairs at 6.67 Å)", "energy_meV_per_magnetic_atom": 2.1}, {"order": "spins opposed in half of the Ru–V2 pairs at 2.93 Å, all of the V1–V2 pairs at 3.23 Å, half of the Ru–V2 pairs at 4.34 Å, half of the Ru–V1 pairs at 4.35 Å and none of the Ru–Ru pairs at 6.67 Å", "energy_meV_per_magnetic_atom": 5.7}]}, "ground_state": {"method": "r²SCAN", "program": "dft", "energy_above_hull_meV_per_atom": 118}, "notes_on_the_results": {"notes": ["By their coarse meshes of k-points, the list's energies can be several meV off.", "The magnetic order is undecided, since the lowest states are too close to rank with confidence. One of them has a net moment of 0.8 μB per formula unit, and the values are for another. Spins are opposed in all of the V1–V2 pairs at 3.22 Å.", "This is the lowest state found from 20 collinear starts. The list's distances and energies, per magnetic atom, are from rougher runs with fewer k-points, on the structure relaxed from parallel spins. With the two compared states relaxed and with the full k-points, this state lies 1.6 meV per magnetic atom below the state that parallel spins led to. The order that is lowest in the list ends 1.6 meV per magnetic atom above this one. Some spins of a parallel start turned over by themselves, so there is no relaxed parallel state to compare with. The list leaves out further states, from +9.3 up. The atoms that count as magnetic here are 2/3 of the V.", "In its magnetic order, a distortion shifts atoms by up to 0.02 Å, which is averaged out in the structure that is given."]}}